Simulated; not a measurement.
{"material": "I-42m Cu₂CdSiTe₄(110) on Fm-3m HoN(100)", "family": "junctions of semiconductors and insulators", "design": {"substrate": "HoN", "film": "Cu2CdSiTe4", "fit": 1}, "method": "One abrupt interface between two stoichiometric slabs in vacuum, at 0 K, with the film strained to the substrate. Indices are on the axes of each space group's standard setting. Each crystal was relaxed beforehand in r²SCAN+rVV10 in VASP. The learned potential PET-MAD ranked its faces and endings, and with D3 chose the arrangement, and but for magnetic metals and some other magnets set the film's thinning and inner displacements and each slab's far face, which DFT holds as they are. r²SCAN+rVV10 in our DFT code (PAW, 480 eV, dipole correction) relaxed up to 6 Å on each side of the interface, and the same atoms of each slab alone, for up to three pairs of endings. The values are those of the pair with the highest work of separation less the cost of its two cuts, which is the potential's less what the bare slabs gain in DFT. Band edges are those of the unstrained bulk crystals in HSE06, plus any spin–orbit shift from r²SCAN in VASP, lined up by the atoms' potentials in each slab's middle, and followed to the interface along any field there.", "check_against_measurements": {"summary": "The valence offsets were compared with published measurements on 103 pairs, whatever face was measured, and the conduction offsets on 40, many of them derived from measured gaps. They were 0.91 and 0.93 eV off (root mean square). Half of the valence offsets were within 0.38 eV, but 19 missed by over 1 eV, and the worst by 3.9 eV. Sorted afterwards, those with a face that is said to be made neutral by a partly filled plane, or with a warning of a field, did no better than predicting no change, and those with a gap of over 6 eV were about 1.2 eV off. The work and the dipole are unchecked. About a fifth of the library was added after this comparison: most of its magnets, ordered alloys and semimetals, every crystal of over 24 atoms, and those with Pr, Nd or a noble gas.", "properties": {"valence offset": {"bar": "missed, with a mean error in a change of 0.92 eV, against a bar of 0.35 and 1.76 for predicting no change", "least_change_taken_as_resolved": "0.95 eV"}, "conduction offset": {"bar": "missed, with a mean error in a change of 0.70 eV, against a bar of 0.35 and 1.42 for predicting no change", "least_change_taken_as_resolved": "0.95 eV"}}}, "known_limit": "Where our DFT code holds a lanthanide's 4f shell in the core, it uses pslibrary's PAW files with an added f projector. That projector was set by agreement with VASP, so a repeat in VASP isn't wholly independent. Our DFT code often warns that a k-mesh, which is shifted off Γ, lacks the crystal's symmetry. For 107 bulk crystals with that warning, the HSE06 gaps were within 0.1 eV of VASP's. Its effect on the slabs is untested.", "warnings": ["The 4f electrons of Ho are held in the core, as for a trivalent atom, by pslibrary's PAW files with an added f projector that was set by agreement with VASP.", "Nothing tests how far the two crystals would react in time, or whether this interface could be grown. Other faces, endings or oxygen contents can give very different values."], "caution": "Some of these results are doubtful; see the notes after them.", "substrate": {"formula": "HoN", "space_group": "Fm-3m", "lattice_lengths_A": [4.844, 4.844, 4.844], "face": "(100)", "cells_in_the_ending": 1, "outer_planes_before_relaxing": "HoN, HoN at 2.4 Å", "on_the_relaxed_bare_face": "each element's outermost atom lies at a depth of 0.0 Å for Ho and 0.0 Å for N", "hse06_gap_eV": 0.83, "r2scan_rvv10_gap_without_spin_orbit_coupling_eV": 0.37, "spin_orbit_coupling_included": true, "bare_ionisation_energy_eV": 3.9, "bare_electron_affinity_eV": 3.07}, "film": {"formula": "Cu2CdSiTe4", "space_group": "I-42m", "lattice_lengths_A": [6.119, 6.119, 11.788], "face": "(110)", "cells_in_the_ending": 1, "outer_planes_before_relaxing": "CuTe, CdSiTe₂ at 2.2 Å (the cut goes through a plane of Cu₂Te₂, and leaves it partly filled, with CuTe)", "on_the_relaxed_bare_face": "each element's outermost atom lies at a depth of 0.0 Å for Te, 1.9 Å for Cu, 2.0 Å for Si and 2.5 Å for Cd", "note": "The lattice lengths are the unstrained crystal's, and the bare levels the strained film's.", "hse06_gap_eV": 1.14, "r2scan_rvv10_gap_without_spin_orbit_coupling_eV": 0.75, "spin_orbit_coupling_included": true, "bare_ionisation_energy_eV": 5.54, "bare_electron_affinity_eV": 4.4}, "fit": "2 cells of Cu₂CdSiTe₄(110) on 9 of HoN(100), with [1-11] along [01-3], in 105.6 Å² and 276 atoms; the film is strained by +4.8% and −1.2% in the plane and −1.6% along its normal", "values": {"valence_offset_eV": -0.07, "conduction_offset_eV": 0.24, "work_of_separation_J_per_m2": 0.7, "shortest_distance_across_A": 1.86, "interface_dipole_eV": 1.56, "alignment": "between types I and II, as the two valence edges are nearly level"}, "standard_errors": {}, "definitions": {"valence_offset_eV": "The film's valence edge less the substrate's.", "conduction_offset_eV": "The film's conduction edge less the substrate's.", "work_of_separation_J_per_m2": "The energy to part the interface into two relaxed slabs, with the film still strained.", "shortest_distance_across_A": "The shortest distance between an atom of the substrate and one of the film.", "interface_dipole_eV": "How far joining raises the film's levels against the substrate's, from where a common vacuum level puts them."}, "search": ["the learned potential PET-MAD, with D3's dispersion, relaxed 32 placings, and has a work of separation of 0.80 J/m² for this one", "HoN ends, before relaxing and in one cell of its face, in HoN, HoN at 2.4 Å", "Cu₂CdSiTe₄ ends, before relaxing and in one cell of its face, in CuTe, CdSiTe₂ at 2.2 Å (the cut goes through a plane of Cu₂Te₂, and leaves it partly filled, with CuTe)", "the potential has no spin, and was given Y in place of Ho"], "other_endings": [], "bonding": "shortest distance across 1.86 Å (Cu–N, the film's atom first); contacts within 1.17 times their covalent radii and 0.7 Å of both atoms' shortest: Cu–N 1.9 per nm² at 1.86–1.91 Å, Te–Ho 1.9 per nm² at 2.99–3.08 Å", "structure": {"cell_A": [[3.425, 6.851, 0.0], [-13.702, 3.425, 0.0], [0.0, 0.0, 64.0]], "symbols": "Ho N Ho N Ho N Ho N Ho N Ho N Ho N Ho N Ho N Ho N Ho N Ho N Ho N Ho N Ho N Ho N Ho N Ho N Ho N Ho N Ho N Ho N Ho N Ho N Ho N Ho N Ho N Ho N Ho N Ho N Ho N Ho N Ho N Ho N Ho N Ho N Ho N Ho N Ho N Ho N Ho N Ho N Ho N Ho N Ho N Ho N Ho N Ho N Ho N Ho N Ho N Ho N Ho N Ho N Ho N Ho N Ho N Ho N Ho N Ho N Ho N Ho N Ho N Ho N Ho N Ho N Ho N Ho N Ho N Ho N Ho N Ho N Ho N Ho N Ho N Ho N Ho N Ho N Ho N Ho N Ho N Ho N Ho N Ho N Ho N Ho N Ho N Ho N Ho N Ho N Cu Te Cd Si Te Te Te Cu Cu Te Cd Si Te Te Te Cu Cu Te Cd Si Te Te Te Cu Cu Te Cd Si Te Te Te Cu Cu Te Cd Si Te Te Te Cu Cu Te Cd Si Te Te Te Cu Cu Te Cd Si Te Te Te Cu Cu Te Cd Si Te Te Te Cu Cu Te Cd Si Te Te Te Cu Cu Te Cd Si Te Te Te Cu Cu Te Cd Si Te Te Te Cu Cu Te Cd Si Te Te Te Cu", "substrate_atoms": 180, "positions_from_the_learned_potential_A": [[-8.56, 5.14, 7.21], [-10.28, 6.85, 7.25], [-10.27, 3.43, 9.6], [-8.57, 5.14, 9.59], [-8.56, 5.14, 12.07], [-10.28, 3.43, 12.07], [-10.28, 3.43, 14.5], [-8.56, 5.14, 14.5], [-8.56, 5.14, 16.92], [-10.28, 6.85, 16.92], [-10.28, 3.43, 19.34], [-8.56, 5.14, 19.34], [-8.56, 5.14, 21.76], [-10.28, 3.43, 21.76], [-10.28, 3.43, 24.18], [-8.56, 5.14, 24.18], [-8.55, 5.14, 26.64], [-10.29, 3.42, 26.63], [-10.26, 3.48, 29.02], [-8.55, 5.17, 28.94], [-8.56, 8.56, 7.21], [3.42, 6.85, 7.25], [-10.27, 6.85, 9.6], [-8.57, 8.56, 9.59], [-8.56, 8.56, 12.07], [-10.28, 6.85, 12.07], [-10.28, 6.85, 14.5], [-8.56, 8.56, 14.5], [-8.56, 8.56, 16.92], [-10.28, 10.28, 16.92], [-10.28, 6.85, 19.34], [-8.56, 8.56, 19.34], [-8.56, 8.56, 21.76], [-10.28, 6.85, 21.76], [-10.28, 6.85, 24.18], [-8.56, 8.56, 24.18], [-8.56, 8.56, 26.67], [-10.27, 6.87, 26.68], [-10.29, 6.82, 29.12], [-8.57, 8.58, 29.13], [-5.14, 5.14, 7.21], [-6.86, 6.85, 7.25], [-6.85, 3.43, 9.6], [-5.14, 5.14, 9.59], [-5.14, 5.14, 12.07], [-6.85, 3.43, 12.07], [-6.85, 3.43, 14.5], [-5.14, 5.14, 14.5], [-5.14, 5.14, 16.92], [-6.85, 6.85, 16.92], [-6.85, 3.43, 19.34], [-5.14, 5.14, 19.34], [-5.14, 5.14, 21.76], [-6.85, 3.43, 21.76], [-6.85, 3.43, 24.18], [-5.14, 5.14, 24.18], [-5.13, 5.13, 26.66], [-6.86, 3.43, 26.67], [-6.88, 3.4, 29.12], [-5.15, 5.13, 29.01], [-5.14, 8.56, 7.21], [-10.28, 3.42, 7.25], [-6.85, 6.85, 9.6], [-5.14, 8.56, 9.59], [-5.14, 8.56, 12.07], [-6.85, 6.85, 12.07], [-6.85, 6.85, 14.5], [-5.14, 8.56, 14.5], [-5.14, 8.56, 16.92], [-10.28, 3.43, 16.92], [-6.85, 6.85, 19.34], [-5.14, 8.56, 19.34], [-5.14, 8.56, 21.76], [-6.85, 6.85, 21.76], [-6.85, 6.85, 24.18], [-5.14, 8.56, 24.18], [-5.12, 8.56, 26.65], [-6.86, 6.86, 26.67], [-6.81, 6.81, 29.06], [-5.11, 8.52, 28.95], [-1.71, 5.14, 7.21], [-3.43, 6.85, 7.25], [-3.42, 3.43, 9.6], [-1.72, 5.14, 9.59], [-1.71, 5.14, 12.07], [-3.43, 3.43, 12.07], [-3.43, 3.43, 14.5], [-1.71, 5.14, 14.5], [-1.71, 5.14, 16.92], [-3.43, 6.85, 16.92], [-3.43, 3.43, 19.34], [-1.71, 5.14, 19.34], [-1.71, 5.14, 21.76], [-3.43, 3.43, 21.76], [-3.43, 3.43, 24.18], [-1.71, 5.14, 24.18], [-1.72, 5.13, 26.62], [-3.43, 3.4, 26.67], [-3.48, 3.48, 29.09], [-1.73, 5.05, 28.83], [-5.14, 1.71, 7.21], [-6.86, 3.42, 7.25], [-3.42, 6.85, 9.6], [-5.14, 1.71, 9.59], [-5.14, 1.71, 12.07], [-3.43, 6.85, 12.07], [-3.43, 6.85, 14.5], [-5.14, 1.71, 14.5], [-5.14, 1.71, 16.92], [-6.85, 3.43, 16.92], [-3.43, 6.85, 19.34], [-5.14, 1.71, 19.34], [-5.14, 1.71, 21.76], [-3.43, 6.85, 21.76], [-3.43, 6.85, 24.18], [-5.14, 1.71, 24.18], [-5.15, 1.71, 26.67], [-3.43, 6.84, 26.65], [-3.41, 6.86, 29.13], [-5.15, 1.73, 28.97], [-11.99, 5.14, 7.21], [-0.0, 3.42, 7.25], [-13.7, 3.43, 9.6], [-11.99, 5.14, 9.59], [-11.99, 5.14, 12.07], [0.0, 0.0, 12.07], [0.0, 0.0, 14.5], [-11.99, 5.14, 14.5], [-11.99, 5.14, 16.92], [0.0, 3.43, 16.92], [0.0, 0.0, 19.34], [-11.99, 5.14, 19.34], [-11.99, 5.14, 21.76], [0.0, 0.0, 21.76], [0.0, 0.0, 24.18], [-11.99, 5.14, 24.18], [-12.0, 5.15, 26.65], [-0.01, 0.01, 26.72], [-13.7, 3.43, 29.08], [-11.99, 5.16, 28.97], [1.71, 5.14, 7.21], [-0.0, 6.85, 7.25], [0.0, 3.43, 9.6], [1.71, 5.14, 9.59], [1.71, 5.14, 12.07], [-0.0, 3.43, 12.07], [-0.0, 3.43, 14.5], [1.71, 5.14, 14.5], [1.71, 5.14, 16.92], [-0.0, 6.85, 16.92], [-0.0, 3.43, 19.34], [1.71, 5.14, 19.34], [1.71, 5.14, 21.76], [-0.0, 3.43, 21.76], [-0.0, 3.43, 24.18], [1.71, 5.14, 24.18], [1.71, 5.14, 26.67], [-0.0, 3.4, 26.67], [0.04, 3.47, 29.12], [1.72, 5.14, 28.98], [-1.71, 1.71, 7.21], [-3.43, 3.42, 7.25], [0.0, 6.85, 9.6], [-1.72, 1.71, 9.59], [-1.71, 1.71, 12.07], [-0.0, 6.85, 12.07], [-0.0, 6.85, 14.5], [-1.71, 1.71, 14.5], [-1.71, 1.71, 16.92], [-3.43, 3.43, 16.92], [-0.0, 6.85, 19.34], [-1.71, 1.71, 19.34], [-1.71, 1.71, 21.76], [-0.0, 6.85, 21.76], [-0.0, 6.85, 24.18], [-1.71, 1.71, 24.18], [-1.72, 1.73, 26.67], [0.02, 6.87, 26.68], [-0.04, 6.83, 29.09], [-1.71, 1.71, 29.18], [-6.71, 3.06, 55.87], [-5.3, 4.79, 56.79], [-1.13, 7.42, 54.12], [-5.68, 6.06, 54.72], [-3.86, 7.96, 54.53], [-2.61, 2.38, 54.87], [-5.4, 4.54, 52.66], [-3.04, 3.44, 52.58], [-7.26, 2.75, 52.52], [-1.12, 5.31, 52.3], [-5.55, 6.15, 50.36], [-1.31, 6.97, 50.37], [-3.04, 2.07, 50.36], [-3.54, 8.19, 50.36], [-1.14, 5.35, 48.4], [-7.31, 2.71, 48.22], [-3.02, 3.56, 48.25], [-5.42, 4.49, 48.07], [-1.27, 7.01, 46.11], [-5.59, 6.11, 46.11], [-3.89, 8.07, 46.11], [-2.68, 2.19, 46.11], [-5.42, 4.49, 44.14], [-3.03, 3.56, 43.96], [-7.31, 2.71, 43.99], [-1.13, 5.35, 43.82], [-5.55, 6.15, 41.85], [-1.31, 6.97, 41.85], [-3.04, 2.07, 41.85], [-3.54, 8.19, 41.85], [-1.14, 5.35, 39.89], [-7.31, 2.71, 39.7], [-3.02, 3.56, 39.74], [-5.42, 4.49, 39.56], [-1.27, 7.01, 37.59], [-5.59, 6.11, 37.6], [-3.89, 8.07, 37.59], [-2.68, 2.19, 37.59], [-5.43, 4.5, 35.6], [-2.99, 3.57, 35.42], [-7.35, 2.64, 35.42], [-1.06, 5.29, 35.43], [-5.56, 6.74, 33.92], [-1.37, 6.88, 33.52], [-3.15, 2.07, 33.19], [-3.43, 8.35, 33.16], [-1.52, 5.46, 31.45], [-1.96, 1.78, 31.04], [1.86, 4.77, 55.87], [-10.43, 9.93, 56.79], [-9.69, 5.71, 54.12], [-0.54, 0.92, 54.72], [1.28, 2.82, 54.53], [-7.75, 7.52, 54.87], [-10.53, 9.68, 52.66], [-8.18, 8.58, 52.58], [1.31, 4.46, 52.52], [-9.69, 3.59, 52.3], [-0.41, 1.01, 50.36], [-9.87, 5.26, 50.37], [-8.17, 7.21, 50.36], [-12.1, 6.47, 50.36], [-9.7, 3.64, 48.4], [1.26, 4.42, 48.22], [-8.16, 8.7, 48.25], [-10.55, 9.63, 48.07], [-9.83, 5.29, 46.11], [-0.45, 0.98, 46.11], [1.25, 2.93, 46.11], [-7.82, 7.33, 46.11], [-10.56, 9.63, 44.14], [-8.16, 8.7, 43.96], [1.26, 4.42, 43.99], [-9.7, 3.64, 43.82], [-0.41, 1.01, 41.85], [-9.87, 5.26, 41.85], [-8.17, 7.21, 41.85], [-12.1, 6.47, 41.85], [-9.7, 3.64, 39.89], [1.26, 4.42, 39.7], [-8.16, 8.7, 39.74], [-10.55, 9.63, 39.56], [-9.83, 5.29, 37.59], [-0.45, 0.98, 37.6], [1.25, 2.93, 37.59], [-7.82, 7.33, 37.59], [-10.54, 9.61, 35.59], [-8.12, 8.6, 35.35], [1.31, 4.26, 35.34], [-9.74, 3.63, 35.43], [-0.44, 1.37, 33.69], [-10.01, 5.14, 33.41], [-8.28, 7.15, 33.13], [-12.08, 6.55, 33.01], [-9.62, 3.2, 31.91], [-8.27, 8.55, 31.02]], "relaxed_positions_A": [[-8.56, 5.14, 7.21], [-10.28, 6.85, 7.25], [-10.27, 3.43, 9.6], [-8.57, 5.14, 9.59], [-8.56, 5.14, 12.07], [-10.28, 3.43, 12.07], [-10.28, 3.43, 14.5], [-8.56, 5.14, 14.5], [-8.56, 5.14, 16.92], [-10.28, 6.85, 16.92], [-10.28, 3.43, 19.34], [-8.56, 5.14, 19.34], [-8.56, 5.14, 21.76], [-10.28, 3.43, 21.76], [-10.28, 3.43, 24.18], [-8.56, 5.14, 24.18], [-8.56, 5.14, 26.59], [-10.29, 3.41, 26.59], [-10.25, 3.48, 28.96], [-8.55, 5.16, 28.87], [-8.56, 8.56, 7.21], [3.42, 6.85, 7.25], [-10.27, 6.85, 9.6], [-8.57, 8.56, 9.59], [-8.56, 8.56, 12.07], [-10.28, 6.85, 12.07], [-10.28, 6.85, 14.5], [-8.56, 8.56, 14.5], [-8.56, 8.56, 16.92], [-10.28, 10.28, 16.92], [-10.28, 6.85, 19.34], [-8.56, 8.56, 19.34], [-8.56, 8.56, 21.76], [-10.28, 6.85, 21.76], [-10.28, 6.85, 24.18], [-8.56, 8.56, 24.18], [-8.55, 8.56, 26.61], [-10.27, 6.87, 26.63], [-10.29, 6.82, 29.0], [-8.57, 8.57, 29.04], [-5.14, 5.14, 7.21], [-6.86, 6.85, 7.25], [-6.85, 3.43, 9.6], [-5.14, 5.14, 9.59], [-5.14, 5.14, 12.07], [-6.85, 3.43, 12.07], [-6.85, 3.43, 14.5], [-5.14, 5.14, 14.5], [-5.14, 5.14, 16.92], [-6.85, 6.85, 16.92], [-6.85, 3.43, 19.34], [-5.14, 5.14, 19.34], [-5.14, 5.14, 21.76], [-6.85, 3.43, 21.76], [-6.85, 3.43, 24.18], [-5.14, 5.14, 24.18], [-5.13, 5.14, 26.6], [-6.85, 3.43, 26.62], [-6.87, 3.41, 29.0], [-5.15, 5.13, 28.92], [-5.14, 8.56, 7.21], [-10.28, 3.42, 7.25], [-6.85, 6.85, 9.6], [-5.14, 8.56, 9.59], [-5.14, 8.56, 12.07], [-6.85, 6.85, 12.07], [-6.85, 6.85, 14.5], [-5.14, 8.56, 14.5], [-5.14, 8.56, 16.92], [-10.28, 3.43, 16.92], [-6.85, 6.85, 19.34], [-5.14, 8.56, 19.34], [-5.14, 8.56, 21.76], [-6.85, 6.85, 21.76], [-6.85, 6.85, 24.18], [-5.14, 8.56, 24.18], [-5.13, 8.56, 26.6], [-6.86, 6.86, 26.63], [-6.8, 6.8, 28.97], [-5.11, 8.52, 28.89], [-1.71, 5.14, 7.21], [-3.43, 6.85, 7.25], [-3.42, 3.43, 9.6], [-1.72, 5.14, 9.59], [-1.71, 5.14, 12.07], [-3.43, 3.43, 12.07], [-3.43, 3.43, 14.5], [-1.71, 5.14, 14.5], [-1.71, 5.14, 16.92], [-3.43, 6.85, 16.92], [-3.43, 3.43, 19.34], [-1.71, 5.14, 19.34], [-1.71, 5.14, 21.76], [-3.43, 3.43, 21.76], [-3.43, 3.43, 24.18], [-1.71, 5.14, 24.18], [-1.72, 5.15, 26.59], [-3.43, 3.41, 26.63], [-3.5, 3.48, 28.98], [-1.73, 5.04, 28.8], [-5.14, 1.71, 7.21], [-6.86, 3.42, 7.25], [-3.42, 6.85, 9.6], [-5.14, 1.71, 9.59], [-5.14, 1.71, 12.07], [-3.43, 6.85, 12.07], [-3.43, 6.85, 14.5], [-5.14, 1.71, 14.5], [-5.14, 1.71, 16.92], [-6.85, 3.43, 16.92], [-3.43, 6.85, 19.34], [-5.14, 1.71, 19.34], [-5.14, 1.71, 21.76], [-3.43, 6.85, 21.76], [-3.43, 6.85, 24.18], [-5.14, 1.71, 24.18], [-5.15, 1.71, 26.61], [-3.42, 6.84, 26.61], [-3.43, 6.88, 29.03], [-5.15, 1.73, 28.89], [-11.99, 5.14, 7.21], [-0.0, 3.42, 7.25], [-13.7, 3.43, 9.6], [-11.99, 5.14, 9.59], [-11.99, 5.14, 12.07], [0.0, 0.0, 12.07], [0.0, 0.0, 14.5], [-11.99, 5.14, 14.5], [-11.99, 5.14, 16.92], [0.0, 3.43, 16.92], [0.0, 0.0, 19.34], [-11.99, 5.14, 19.34], [-11.99, 5.14, 21.76], [0.0, 0.0, 21.76], [0.0, 0.0, 24.18], [-11.99, 5.14, 24.18], [-11.99, 5.15, 26.61], [-0.01, 0.01, 26.67], [-13.69, 3.42, 28.99], [-11.98, 5.15, 28.9], [1.71, 5.14, 7.21], [-0.0, 6.85, 7.25], [0.0, 3.43, 9.6], [1.71, 5.14, 9.59], [1.71, 5.14, 12.07], [0.0, 3.43, 12.07], [0.0, 3.43, 14.5], [1.71, 5.14, 14.5], [1.71, 5.14, 16.92], [0.0, 6.85, 16.92], [0.0, 3.43, 19.34], [1.71, 5.14, 19.34], [1.71, 5.14, 21.76], [0.0, 3.43, 21.76], [0.0, 3.43, 24.18], [1.71, 5.14, 24.18], [1.71, 5.14, 26.62], [-0.0, 3.41, 26.63], [0.05, 3.47, 29.02], [1.73, 5.14, 28.9], [-1.71, 1.71, 7.21], [-3.43, 3.42, 7.25], [0.0, 6.85, 9.6], [-1.72, 1.71, 9.59], [-1.71, 1.71, 12.07], [0.0, 6.85, 12.07], [0.0, 6.85, 14.5], [-1.71, 1.71, 14.5], [-1.71, 1.71, 16.92], [-3.43, 3.43, 16.92], [0.0, 6.85, 19.34], [-1.71, 1.71, 19.34], [-1.71, 1.71, 21.76], [0.0, 6.85, 21.76], [0.0, 6.85, 24.18], [-1.71, 1.71, 24.18], [-1.72, 1.73, 26.61], [0.02, 6.87, 26.63], [-0.03, 6.84, 29.01], [-1.7, 1.69, 29.12], [-6.69, 3.06, 55.87], [-5.28, 4.8, 56.79], [-1.11, 7.43, 54.12], [-5.66, 6.07, 54.72], [-3.84, 7.96, 54.53], [-2.59, 2.39, 54.87], [-5.38, 4.55, 52.67], [-3.03, 3.45, 52.58], [-7.24, 2.76, 52.52], [-1.1, 5.32, 52.3], [-5.53, 6.16, 50.36], [-1.29, 6.98, 50.37], [-3.02, 2.08, 50.36], [-3.52, 8.19, 50.36], [-1.12, 5.36, 48.4], [-7.29, 2.72, 48.22], [-3.01, 3.57, 48.25], [-5.4, 4.5, 48.07], [-1.25, 7.01, 46.11], [-5.57, 6.12, 46.11], [-3.87, 8.07, 46.11], [-2.66, 2.2, 46.11], [-5.4, 4.5, 44.14], [-3.01, 3.57, 43.96], [-7.29, 2.72, 43.99], [-1.11, 5.36, 43.82], [-5.53, 6.16, 41.85], [-1.29, 6.98, 41.85], [-3.02, 2.08, 41.85], [-3.52, 8.19, 41.85], [-1.12, 5.36, 39.89], [-7.29, 2.72, 39.7], [-3.01, 3.57, 39.74], [-5.4, 4.5, 39.56], [-1.25, 7.01, 37.59], [-5.57, 6.12, 37.6], [-3.87, 8.07, 37.59], [-2.66, 2.2, 37.59], [-5.41, 4.51, 35.59], [-2.98, 3.56, 35.4], [-7.33, 2.68, 35.44], [-1.08, 5.3, 35.43], [-5.57, 6.7, 33.81], [-1.35, 6.84, 33.44], [-3.12, 2.06, 33.17], [-3.43, 8.34, 33.23], [-1.52, 5.46, 31.33], [-1.97, 1.8, 30.96], [1.87, 4.78, 55.87], [-10.42, 9.94, 56.79], [-9.67, 5.72, 54.12], [-0.52, 0.93, 54.72], [1.3, 2.83, 54.53], [-7.73, 7.53, 54.87], [-10.51, 9.68, 52.67], [-8.16, 8.59, 52.58], [1.33, 4.47, 52.52], [-9.67, 3.6, 52.3], [-0.39, 1.02, 50.36], [-9.85, 5.27, 50.37], [-8.15, 7.22, 50.36], [-12.08, 6.48, 50.36], [-9.68, 3.65, 48.4], [1.28, 4.43, 48.22], [-8.14, 8.71, 48.25], [-10.53, 9.64, 48.07], [-9.81, 5.3, 46.11], [-0.43, 0.98, 46.11], [1.27, 2.94, 46.11], [-7.8, 7.34, 46.11], [-10.54, 9.64, 44.14], [-8.14, 8.71, 43.96], [1.28, 4.43, 43.99], [-9.68, 3.64, 43.82], [-0.39, 1.02, 41.85], [-9.85, 5.27, 41.85], [-8.15, 7.22, 41.85], [-12.08, 6.48, 41.85], [-9.68, 3.65, 39.89], [1.28, 4.43, 39.7], [-8.14, 8.71, 39.74], [-10.53, 9.64, 39.56], [-9.81, 5.3, 37.59], [-0.43, 0.98, 37.6], [1.27, 2.94, 37.59], [-7.8, 7.34, 37.59], [-10.53, 9.61, 35.6], [-8.13, 8.6, 35.35], [1.29, 4.3, 35.36], [-9.73, 3.62, 35.44], [-0.45, 1.39, 33.71], [-10.0, 5.11, 33.4], [-8.28, 7.18, 33.11], [-12.08, 6.56, 33.08], [-9.71, 3.17, 31.89], [-8.31, 8.51, 30.93]], "largest_force_eV_per_A": 0.056}, "notes_on_the_results": {"warnings": ["Cu₂CdSiTe₄'s bare levels, and so the dipole, are those of its partly filled plane, and may be far from a real surface's. So may the line-up, where the crystals hardly bond.", "The joined cell has rearranged, moving an atom of Cu in Cu₂CdSiTe₄ by 2.1 Å, and another search could end elsewhere.", "The crystals have begun to react or mix, and the values include that. These atoms have lost at least half of their shortest bonds to their own crystal, and are bonded to the other: 1 Te of Cu₂CdSiTe₄ (from Cu to Ho) and 1 Cu of Cu₂CdSiTe₄ (from Te to N).", "Alone, the slab of Cu₂CdSiTe₄ has rearranged, moving an atom of Cu by 2.3 Å. Its bare levels are that slab's, and the work is measured against it."]}, "run_times": ["structure search with the learned potential PET-MAD and D3 (276 atoms): 512 s on 16 vCPUs (AMD EPYC).", "r²SCAN+rVV10 potentials and edges of a bulk crystal in our DFT code, 2 runs (2 to 8 atoms): 5 to 8 s each on 16 vCPUs (AMD EPYC).", "HSE06 band edges of a bulk crystal in our DFT code (2 atoms): 7 s on 16 vCPUs (AMD EPYC).", "HSE06 band edges of a bulk crystal in our DFT code (8 atoms): 15 s on 16 vCPUs (AMD EPYC).", "r²SCAN+rVV10 relaxation of a slab in our DFT code, 3 runs (96 to 276 atoms): 209 to 3,393 s each on 16 vCPUs (Intel Xeon).", "r²SCAN+rVV10 single point of a slab in our DFT code (276 atoms): 753 s on 60 vCPUs (Intel Xeon).", "r²SCAN+rVV10 single point of a slab in our DFT code, 2 runs (96 to 180 atoms): 183 to 285 s each on 16 vCPUs (Intel Xeon)."]}